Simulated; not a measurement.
{"series": "Adsorption of the hydrogen halides on GaN(0001), with H on three in four of the top Ga atoms", "what_changes": "the halogen", "about": "These values are gathered from the members' own records, and the series may have further members that aren't given here. A pair of members is compared in the methods that have both. The methods disagree on it if two put it in opposite orders, each by more than any stated margin, and it's otherwise too close to tell if one is within that margin. Signs are counted likewise. A percentage is null where the mean size is within the margin. Agreement between methods doesn't show that they're right.", "quantities": [{"quantity": "adsorption energy, in eV", "methods_and_checks": ["Plane-wave PAW DFT, with one adsorbate in a periodic slab's cell. A learned potential proposed the poses, r²SCAN+rVV10 relaxed the best, and the other functionals took its lowest structure, which they relaxed again on metals and left as it was elsewhere, so another form may be lower in them. Each value is for the lowest structure found in which the adsorbate stays whole, counted from the clean slab and the free adsorbate, and is negative for binding. A member that reacted in every start, or in effect in its lowest structure, is missing. Reactions weren't searched for and no barrier was calculated, so a member with no remark on a lower product may be only metastable too. Members can also differ in their cell, as each one's coverage shows, and unlike surfaces in their slab's thickness and in how fully they're ended."], "members": [{"member": "HF", "note": "1.0 per nm²; F bonded to the surface's Ga at 2.09 Å; its class is unchecked against measurements", "r²SCAN+rVV10": -0.88, "rev-vdW-DF2": -0.69, "RPBE-D3": -0.58, "HSE06-D3": -0.75, "ωB97M-V": -0.77}, {"member": "HCl", "note": "1.0 per nm²; no bond to the surface; the search also met a lower product of a reaction, at -1.46 eV in r²SCAN+rVV10; its class is unchecked against measurements", "r²SCAN+rVV10": -0.13, "rev-vdW-DF2": -0.13, "RPBE-D3": -0.15, "HSE06-D3": -0.18, "ωB97M-V": -0.12}, {"member": "HBr", "note": "1.0 per nm²; no bond to the surface; the search also met a lower product of a reaction, at -1.57 eV in r²SCAN+rVV10; its class is unchecked against measurements", "r²SCAN+rVV10": -0.14, "rev-vdW-DF2": -0.13, "RPBE-D3": -0.17, "HSE06-D3": -0.21, "ωB97M-V": -0.12}], "agreement": {"margin": 0.05, "all methods": {"on_each_member's_sign": {"agree": 3, "disagree": 0}, "on_each_pair's_order": {"agree": 2, "disagree": 0, "too_close_to_tell": 1}}, "rev-vdW-DF2 against r²SCAN+rVV10": {"on_each_member's_sign": {"agree": 3, "disagree": 0}, "on_each_pair's_order": {"agree": 2, "disagree": 0, "too_close_to_tell": 1}, "mean_difference": 0.0667, "mean_absolute_difference_as_percent_of_the_mean_size": 17.4, "mean_absolute_difference_in_changes_between_members_as_percent_of_their_mean_size": 25.3}, "RPBE-D3 against r²SCAN+rVV10": {"on_each_member's_sign": {"agree": 3, "disagree": 0}, "on_each_pair's_order": {"agree": 2, "disagree": 0, "too_close_to_tell": 1}, "mean_difference": 0.0833, "mean_absolute_difference_as_percent_of_the_mean_size": 30.4, "mean_absolute_difference_in_changes_between_members_as_percent_of_their_mean_size": 44.0}, "HSE06-D3 against r²SCAN+rVV10": {"on_each_member's_sign": {"agree": 3, "disagree": 0}, "on_each_pair's_order": {"agree": 2, "disagree": 0, "too_close_to_tell": 1}, "mean_difference": 0.00333, "mean_absolute_difference_as_percent_of_the_mean_size": 21.7, "mean_absolute_difference_in_changes_between_members_as_percent_of_their_mean_size": 26.7}, "ωB97M-V against r²SCAN+rVV10": {"on_each_member's_sign": {"agree": 3, "disagree": 0}, "on_each_pair's_order": {"agree": 2, "disagree": 0, "too_close_to_tell": 1}, "mean_difference": 0.0467, "mean_absolute_difference_as_percent_of_the_mean_size": 12.2, "mean_absolute_difference_in_changes_between_members_as_percent_of_their_mean_size": 13.3}}}]}